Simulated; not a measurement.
{"reaction": "SiH3N(CH3)2 + CH3OH → SiH3OCH3 + HN(CH3)2", "what": "Protolysis in the gas: the CH3O of CH3OH takes the place of N(CH3)2 on Si, and that leaves with its H.", "about": "One reaction of two uncharged molecules in the gas. The first is a precursor for atomic layer or chemical vapour deposition, a fragment of one or the product of its earlier exchanges, and the other a co-reactant, etchant, by-product or radical that it may meet. Such reactions run where doses overlap, and are only analogues of those on a surface. The reaction was listed by rule, so the same pair may react faster in another way, and its molecules may never have been made. Each is taken as a monomer, though some, such as BH3 and many of Al's, dimerise. Formulas show which atoms are joined, and no multiple bonds.", "method": {"program": "PySCF 2.15.1, in Gaussian basis sets with density fitting. Elements beyond Kr have scalar-relativistic core potentials, and lighter ones no relativity.", "search": "The learned potential OrbMol-v2 searched each molecule's shapes, conformers and spins. It sought the path from random guesses with the bonds half made, and by drawing the free molecules together, and followed each saddle down on both sides. Isomers of one complex are taken to interconvert freely.", "structures": "The lowest few forms of each molecule and the lowest path's saddles were relaxed in ωB97X-D3(BJ), in def2-TZVP with def2-SVP on C and H. So were that path's intermediates, and the reactants' complex and the deepest one where the potential binds them by over 34 kJ/mol, in one whole spin. That functional also gave the harmonic vibrations (by finite differences), the dipoles, the Mayer bond orders and the Hirshfeld charges, whose free atoms are spherical, spin-restricted Hartree–Fock ones.", "energies": "Single points on those structures in def2-TZVPD, with no counterpoise correction. ωB97M-V is the main method, and each molecule has the spin that is lowest in it. Open shells are unrestricted, and so is a singlet saddle, pair's complex or molecule with a partly filled d shell, where ωB97X-D3(BJ) finds that lower. Those states were tested for stability only in that functional, from which the others start. The d⁰ molecules of Cr, Ru and Os were tested too, unless a doubt says otherwise, but are taken as open shells only where all four functionals prefer that by 8 kJ/mol or more, since exact exchange favours it. Other singlet molecules are restricted and untested. r²SCAN has no exact exchange, and usually puts barriers too low. Spin–orbit coupling is left out, but for the levels of free O, OH and halogen atoms, which are from separate first-order PBE0 runs in our DFT code.", "CCSD(T)": "On restricted Hartree–Fock orbitals with a frozen core, in def2-TZVPP, plus MP2's change on going to def2-QZVPP. It isn't extrapolated to a complete basis. Transition metals' outer s and p shells, and the d shells of Ga to Br and In to I, are correlated in these valence bases with no counterpoise correction, which overbinds their saddles and complexes (by up to 26 kJ/mol, or 39%, in a few tests in MP2).", "thermal_terms": "Ideal gases at 1 bar, of rigid rotors with unscaled harmonic vibrations, each in one conformer. The entropy of modes under about 100 cm⁻¹ is damped by Grimme's formula. All the methods share these terms.", "rates": "Transition-state theory from the free reactants over each saddle, with Eckart's tunnelling. That is in series with their meeting, as hard spheres 5 Å across, and with the products' parting, by detailed balance with such a meeting (or for a single product, with its falling apart at kT/h). They're forward rates, in the limit of high pressure, with any complex in a steady state. An error of 10 kJ/mol changes one eightfold at 300 °C. The shared entropies' error can be tenfold too, and isn't in the spread."}, "known_errors": ["Against measurements on small molecules, ωB97M-V missed three of our five marks. Its reaction enthalpies are off by 7 kJ/mol on average (8%) in 27 cases with no transition metal, which passed, and by 20 (24%) in 14 with one, which missed. Its 16 rates of abstraction are off threefold on average, which passed. Its 12 other rates are off twentyfold, and their changes between like cases by 106%, which missed. The worst are its only two of transition metals: Ti(NMe2)4 with NH3 is ten million times too slow, for no known reason, and Fe(CO)4 with H2, which changes spin, 20,000 times too fast. Its 20 activation energies are off by 7 kJ/mol (42%), which missed. In that order CCSD(T), which lacks that Ti case, is off by 6%, 16%, elevenfold, eightfold and 21%. Four more cases have no calculated rate. Nearly all the rates are of silanes and germanes, and none is of Mo, W, Ru, Rh or Ir, nor of an exchange between centres, a silylation, an addition to an oxo or a transfer of O.", "In 47 random cases with a rate, most of them small, a separate search from other random starts gave one over ten times higher in 1 (2%), by 300,000 times, and over ten times lower in 2.", "DFT refines only the potential's lowest saddle for a stage, unless that fails. "], "molecules": {"SiH3N(CH3)2": {"spin": "singlet", "reacting_bonds": ["Si–N 1.72 Å, order 1.11"], "charges_e": ["Si +0.34"], "dipole_D": 1.06, "symmetry_number": 1}, "CH3OH": {"spin": "singlet", "reacting_bonds": ["H–O 0.96 Å, order 0.98"], "dipole_D": 1.78, "symmetry_number": 1}, "SiH3OCH3": {"spin": "singlet", "reacting_bonds": ["Si–O 1.65 Å, order 1.13"], "charges_e": ["Si +0.38"], "dipole_D": 1.22, "symmetry_number": 1}, "HN(CH3)2": {"spin": "singlet", "reacting_bonds": ["H–N 1.01 Å, order 0.98"], "dipole_D": 1.07, "symmetry_number": 1}}, "reaction_enthalpy_at_298_K_kJ_mol": {"ωB97M-V": -40.8, "PW6B95-D3(BJ)": -41.0, "PBE0-D3(BJ)": -37.2, "r²SCAN-D4": -42.5, "CCSD(T)": -41.1, "range": "5.3 kJ/mol, 13% of their mean size", "signs": "agree"}, "of_which_zero_point_kJ_mol": 2.8, "reaction_entropy_at_298_K_J_mol_K": 2.6, "ωB97M-V_reaction_free_energy_at_1_bar_kJ_mol": {"100 °C": -41.7, "200 °C": -41.7, "300 °C": -41.6, "400 °C": -41.5}, "paths": [{"whole_spin": "singlet", "tries": 128, "path": "The lowest found. A lower one may exist.", "stages": [{"saddle_between": "the reactants' complex and the products' complex, by descents on the potential, whose saddle is like this one", "imaginary_mode_cm-1": "1136i", "enthalpy_over_the_free_reactants_at_298_K_kJ_mol": {"ωB97M-V": 51.3, "PW6B95-D3(BJ)": 54.9, "PBE0-D3(BJ)": 43.9, "r²SCAN-D4": 38.7, "CCSD(T)": 54.7, "range": "16.2 kJ/mol, 33% of their mean size", "signs": "agree"}, "of_which_zero_point_kJ_mol": -1.9, "entropy_at_298_K_J_mol_K": -170.6, "parting": ["Si–N 1.86 Å, order 0.79", "H–O 1.24 Å, order 0.46"], "forming": ["Si–O 2.07 Å, order 0.48", "H–N 1.25 Å, order 0.49"], "charge_on_the_first_reactants_atoms_e": 0.08, "structure_Å": "C 0.00 0.00 0.00; H 0.39 1.01 0.21; H 0.39 -0.69 0.76; H -1.10 0.02 0.07; N 0.41 -0.41 -1.34; C -0.16 -1.70 -1.74; H 0.21 -2.51 -1.09; H 0.13 -1.93 -2.78; H -1.26 -1.66 -1.68; Si 2.26 -0.33 -1.60; H 2.57 -1.48 -0.66; H 2.96 0.78 -0.93; H 2.78 -0.89 -2.88; C 1.50 1.14 -4.17; H 0.96 1.99 -4.61; H 1.12 0.21 -4.63; H 2.57 1.23 -4.45; O 1.36 1.13 -2.77; H 0.46 0.48 -2.21"}]}], "rates": {"°C": [100, 200, 300, 400], "log10_rate_constant_cm3_per_molecule_and_s": {"ωB97M-V": [-22.2, -20.7, -19.6, -18.9], "PW6B95-D3(BJ)": [-22.7, -21.1, -20.0, -19.1], "PBE0-D3(BJ)": [-21.1, -19.8, -18.9, -18.3], "r²SCAN-D4": [-20.4, -19.3, -18.5, -17.9], "CCSD(T)": [-22.6, -21.0, -19.9, -19.1], "range": [2.3, 1.8, 1.5, 1.2]}, "ωB97M-V_log10_chance_per_collision": [-12.8, -11.4, -10.4, -9.7], "ωB97M-V_limited_at_300_°C_by": "a saddle", "ωB97M-V_tunnelling_factor_at_the_highest_saddle": [2.5, 1.7, 1.4, 1.3]}, "run_times": ["search over shapes, conformers and spins, with the learned potential OrbMol-v2, 4 runs (6 to 13 atoms): 12 to 25 s each on 4 vCPUs (AMD EPYC).", "ωB97X-D3(BJ) relaxations and vibrations, and single points in four functionals, in PySCF, 4 runs (6 to 13 atoms): 31 to 245 s each on 4 vCPUs (AMD EPYC, Intel Xeon).", "search for a reaction's path, with the learned potential OrbMol-v2, 2 runs (19 atoms): 274 to 449 s each on 16 vCPUs (AMD EPYC, Intel Xeon).", "ωB97X-D3(BJ) saddle search and vibrations, and single points in four functionals, in PySCF (19 atoms): 622 s on 8 vCPUs (AMD EPYC).", "CCSD(T) in a triple-zeta basis, and MP2 in that and a quadruple-zeta one, in PySCF (19 atoms): 1,844 s on 16 vCPUs (AMD EPYC).", "CCSD(T) in a triple-zeta basis, and MP2 in that and a quadruple-zeta one, in PySCF (13 atoms): 349 s on 8 vCPUs (AMD EPYC).", "CCSD(T) in a triple-zeta basis, and MP2 in that and a quadruple-zeta one, in PySCF, 3 runs (6 to 10 atoms): 21 to 110 s each on 4 vCPUs (AMD EPYC, Intel Xeon)."]}